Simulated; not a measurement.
{"material": "amorphous Si₇₉Y₈Sr₇Al₆ oxide", "family": "silicate, aluminate and oxynitride glasses", "design": {"Al": 6, "Mg": 0, "Sr": 7, "La": 0, "Y": 8, "Sc": 0, "Ta": 0, "Ti": 0, "nitrogen": 0}, "nominal_atomic_percent": {"Si": 27.62, "Y": 2.8, "Sr": 2.45, "Al": 2.1, "O": 65.03}, "method": "One small cell of this glass, which a learned potential quenched from the melt. r²SCAN in the DFT code relaxed the atoms without spin, in a cell whose volume the potential had set, and HSE06 was run on the result. A gap lies between a cell's highest filled and lowest empty levels at Γ, so tail and defect states count. The formation energy is from the elements' crystals and O₂ and N₂ molecules, with no correction. The quench is many orders of magnitude faster than any real melt's, and the glass has no hydrogen or pores, so a deposited film may be denser or lighter. This composition may crystallise or unmix when it is really melted.", "check_against_measurements": "None of these values has been checked against measurements.", "atoms_in_the_cell": {"Al": 2, "O": 52, "Si": 22, "Sr": 2, "Y": 2}, "shows_crystalline_order": false, "formation_energy_ev_per_atom": -3.012, "r2scan_gap_ev": 4.805, "hse06_gap_ev": 5.877, "relaxation": {"converged": true, "steps": 11, "energy_change_ev": -0.166, "largest_force_left_ev_per_angstrom": 0.046}, "structure_from_the_learned_potential": {"cubic_cell_side_angstrom": 10.569, "positions_angstrom": {"Al": [[6.327, 7.806, 7.345], [7.763, 2.22, 0.088]], "O": [[2.55, 3.176, 6.724], [3.19, 10.521, 6.453], [0.315, 7.539, 0.635], [10.568, 1.769, 2.705], [9.463, 2.262, 10.134], [2.676, 0.25, 2.959], [6.59, 9.351, 10.499], [2.595, 5.65, 7.451], [4.563, 0.538, 8.509], [7.52, 0.834, 1.165], [5.249, 6.908, 3.591], [6.664, 4.917, 4.306], [9.018, 9.16, 1.146], [7.572, 3.703, 0.994], [5.285, 1.295, 5.911], [2.294, 5.773, 1.152], [5.46, 7.071, 0.988], [5.563, 9.337, 7.047], [3.495, 0.477, 0.231], [8.413, 5.639, 2.319], [0.513, 3.567, 8.49], [7.652, 6.273, 10.461], [2.844, 7.942, 10.337], [0.724, 10.181, 0.342], [4.442, 9.025, 2.109], [6.977, 8.816, 2.472], [8.04, 7.723, 7.439], [5.444, 4.981, 10.019], [0.274, 3.336, 4.87], [2.658, 3.311, 2.511], [1.109, 3.469, 0.544], [1.187, 5.922, 5.327], [4.862, 4.062, 7.695], [1.975, 8.171, 2.362], [8.514, 3.192, 3.718], [5.821, 6.674, 6.163], [0.634, 5.055, 2.878], [4.131, 2.86, 9.861], [3.325, 8.803, 4.464], [0.047, 7.039, 7.427], [6.685, 2.675, 9.295], [9.319, 5.526, 4.6], [9.721, 4.895, 10.492], [9.494, 1.012, 4.982], [9.7, 9.588, 6.772], [9.747, 8.78, 9.185], [2.122, 1.604, 8.882], [4.168, 4.873, 5.309], [0.574, 1.346, 6.889], [5.64, 7.364, 8.938], [1.016, 9.905, 5.15], [2.236, 8.065, 6.665]], "Si": [[10.44, 3.518, 10.005], [6.07, 6.434, 10.186], [1.411, 2.452, 7.703], [7.493, 9.804, 1.147], [5.456, 5.877, 4.861], [1.74, 4.397, 1.802], [1.482, 6.647, 6.779], [9.843, 2.275, 4.005], [1.934, 7.338, 0.9], [5.399, 3.616, 9.186], [3.059, 9.275, 2.937], [10.453, 0.191, 5.994], [3.598, 1.401, 9.508], [2.448, 9.32, 5.704], [8.329, 5.075, 0.749], [0.279, 4.905, 4.472], [9.507, 8.245, 7.697], [10.281, 9.005, 0.092], [8.138, 4.756, 3.713], [5.615, 7.903, 2.374], [4.807, 0.158, 6.882], [3.577, 4.505, 6.827]], "Sr": [[3.52, 2.126, 4.479], [9.87, 7.673, 2.975]], "Y": [[1.568, 1.273, 1.359], [4.54, 9.166, 10.062]]}}, "structure_relaxed_by_dft": {"cubic_cell_side_angstrom": 10.569, "positions_angstrom": {"Al": [[6.329, 7.77, 7.395], [7.755, 2.185, 0.099]], "O": [[2.558, 3.183, 6.75], [3.214, 10.498, 6.5], [0.361, 7.564, 0.592], [10.558, 1.742, 2.698], [9.454, 2.271, 10.138], [2.706, 0.278, 2.95], [6.572, 9.307, 10.461], [2.593, 5.677, 7.449], [4.592, 0.69, 8.473], [7.527, 0.78, 1.151], [5.268, 6.897, 3.603], [6.659, 4.891, 4.339], [9.028, 9.14, 1.102], [7.563, 3.666, 1.017], [5.376, 1.152, 5.838], [2.301, 5.798, 1.118], [5.385, 7.054, 1.011], [5.46, 9.294, 7.31], [3.497, 0.431, 0.182], [8.374, 5.618, 2.328], [0.511, 3.598, 8.511], [7.613, 6.272, 10.511], [2.892, 7.984, 10.287], [0.723, 10.206, 0.324], [4.504, 9.076, 2.194], [7.014, 8.744, 2.432], [8.045, 7.737, 7.413], [5.447, 4.933, 10.126], [0.263, 3.337, 4.84], [2.677, 3.346, 2.496], [1.083, 3.487, 0.564], [1.167, 5.922, 5.332], [4.851, 4.088, 7.754], [2.032, 8.212, 2.305], [8.515, 3.174, 3.693], [5.815, 6.704, 6.157], [0.645, 5.08, 2.881], [4.07, 2.88, 9.912], [3.289, 8.804, 4.469], [0.036, 7.027, 7.443], [6.641, 2.635, 9.333], [9.306, 5.514, 4.594], [9.679, 4.899, 10.501], [9.477, 1.017, 4.987], [9.73, 9.572, 6.738], [9.731, 8.82, 9.168], [2.099, 1.605, 8.9], [4.183, 4.862, 5.339], [0.539, 1.385, 6.923], [5.639, 7.26, 8.946], [1.054, 10.011, 5.161], [2.194, 8.078, 6.655]], "Si": [[10.416, 3.535, 10.021], [6.027, 6.404, 10.246], [1.401, 2.473, 7.731], [7.485, 9.746, 1.104], [5.463, 5.878, 4.877], [1.756, 4.426, 1.79], [1.464, 6.652, 6.78], [9.844, 2.26, 3.99], [1.992, 7.378, 0.851], [5.368, 3.597, 9.251], [3.088, 9.3, 2.939], [10.454, 0.229, 6.003], [3.582, 1.417, 9.514], [2.438, 9.347, 5.711], [8.285, 5.045, 0.756], [0.269, 4.904, 4.463], [9.509, 8.253, 7.687], [10.304, 9.022, 0.065], [8.129, 4.731, 3.72], [5.604, 7.898, 2.37], [4.818, 0.161, 6.904], [3.578, 4.509, 6.864]], "Sr": [[3.756, 2.127, 4.359], [9.802, 7.63, 2.877]], "Y": [[1.58, 1.279, 1.351], [4.584, 9.2, 9.782]]}}, "run_times": ["a learned potential's quench at 7 K/ps in LAMMPS, 4 melts to a run, 4 runs (398 to 401 atoms): 3,019 to 4,697 s each on 4 vCPUs (AMD EPYC, Intel Xeon).", "a learned potential's quench of 6 small cells in LAMMPS (80 atoms): 250 s on 4 vCPUs (AMD EPYC).", "r²SCAN relaxation, 6 runs (80 atoms): 31 to 130 s each on 16 vCPUs (AMD EPYC, Intel Xeon).", "r²SCAN single point, 6 runs (80 atoms): 6 to 15 s each on 16 vCPUs (AMD EPYC, Intel Xeon).", "HSE06 single point, 6 runs (80 atoms): 18 to 25 s each on 16 vCPUs (AMD EPYC, Intel Xeon)."]}